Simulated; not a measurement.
{"material": "F-43m GaP(111)B on R-3m Bi₂Te₃(0001)", "family": "junctions of semiconductors and insulators", "design": {"substrate": "Bi2Te3", "film": "GaP", "fit": 1}, "method": "One abrupt interface between two stoichiometric slabs in vacuum, at 0 K, with the film strained to the substrate. Indices are on the axes of each space group's standard setting. Each crystal was relaxed beforehand in r²SCAN+rVV10 in VASP. The learned potential PET-MAD ranked its faces and endings, and with D3 chose the arrangement, and but for magnetic metals and some other magnets set the film's thinning and inner displacements and each slab's far face, which DFT holds as they are. r²SCAN+rVV10 in our DFT code (PAW, 480 eV, dipole correction) relaxed up to 6 Å on each side of the interface, and the same atoms of each slab alone, for up to three pairs of endings. The values are those of the pair with the highest work of separation less the cost of its two cuts, which is the potential's less what the bare slabs gain in DFT. Band edges are those of the unstrained bulk crystals in HSE06, plus any spin–orbit shift, lined up by the atoms' potentials in each slab's middle, and followed to the interface along any field there. The spin–orbit shifts of Bi₂Te₃ are HSE06's own, on that build. They're how far the whole zone's edges move, against the mean potential, when the coupling is turned on. The spin–orbit shifts of GaP are from r²SCAN in VASP.", "check_against_measurements": {"summary": "The valence offsets were compared with published measurements on 103 pairs, whatever face was measured, and the conduction offsets on 40, many of them derived from measured gaps. They were 0.91 and 0.93 eV off (root mean square). Half of the valence offsets were within 0.38 eV, but 19 missed by over 1 eV, and the worst by 3.9 eV. Sorted afterwards, those with a face that is said to be made neutral by a partly filled plane, or with a warning of a field, did no better than predicting no change, and those with a gap of over 6 eV were about 1.2 eV off. The work and the dipole are unchecked. About a fifth of the library was added after this comparison: most of its magnets, ordered alloys and semimetals, every crystal of over 24 atoms, and those with Pr, Nd or a noble gas.", "properties": {"valence offset": {"bar": "missed, with a mean error in a change of 0.92 eV, against a bar of 0.35 and 1.76 for predicting no change", "least_change_taken_as_resolved": "0.95 eV"}, "conduction offset": {"bar": "missed, with a mean error in a change of 0.70 eV, against a bar of 0.35 and 1.42 for predicting no change", "least_change_taken_as_resolved": "0.95 eV"}}}, "warnings": ["Nothing tests how far the two crystals would react in time, or whether this interface could be grown. Other faces, endings or oxygen contents can give very different values."], "caution": "Some of these results are doubtful; see the notes after them.", "substrate": {"formula": "Bi2Te3", "space_group": "R-3m", "lattice_lengths_A": [4.393, 4.393, 31.582], "face": "(0001)", "cells_in_the_ending": 1, "outer_planes_before_relaxing": "Te, Bi at 1.7 Å", "on_the_relaxed_bare_face": "each element's outermost atom lies at a depth of 0.0 Å for Te and 1.7 Å for Bi", "hse06_gap_eV": 0.08, "r2scan_rvv10_gap_without_spin_orbit_coupling_eV": 0.72, "spin_orbit_coupling_included": true, "bare_ionisation_energy_eV": 5.29, "bare_electron_affinity_eV": 5.21}, "film": {"formula": "GaP", "space_group": "F-43m", "lattice_lengths_A": [5.434, 5.434, 5.434], "face": "(111)B", "cells_in_the_ending": 4, "outer_planes_before_relaxing": "Ga, P₄ at 2.4 Å", "on_the_relaxed_bare_face": "each element's outermost atom lies at a depth of 0.0 Å for Ga and 0.9 Å for P", "note": "The lattice lengths are the unstrained crystal's, and the bare levels the strained film's.", "hse06_gap_eV": 2.21, "r2scan_rvv10_gap_without_spin_orbit_coupling_eV": 1.79, "spin_orbit_coupling_included": true, "bare_ionisation_energy_eV": 5.14, "bare_electron_affinity_eV": 2.93}, "fit": "4 cells of GaP(111)B on 3 of Bi₂Te₃(0001), with [1-10] along [10-10], in 50.1 Å² and 109 atoms; the film is strained by −1.0% and −1.0% in the plane and +0.5% along its normal", "values": {"valence_offset_eV": null, "conduction_offset_eV": null, "work_of_separation_J_per_m2": 0.41, "shortest_distance_across_A": 2.66, "interface_dipole_eV": null, "alignment": null}, "standard_errors": {"valence_offset_eV": null, "conduction_offset_eV": null, "interface_dipole_eV": null}, "definitions": {"valence_offset_eV": "The film's valence edge less the substrate's.", "conduction_offset_eV": "The film's conduction edge less the substrate's.", "work_of_separation_J_per_m2": "The energy to part the interface into two relaxed slabs, with the film still strained.", "shortest_distance_across_A": "The shortest distance between an atom of the substrate and one of the film.", "interface_dipole_eV": "How far joining raises the film's levels against the substrate's, from where a common vacuum level puts them.", "standard_errors": "Rough allowances for tied endings, a field in a slab, charge in r²SCAN's bands or a semimetal's gap on the k-mesh. They aren't statistical, and leave out the method's own error."}, "search": ["the learned potential PET-MAD, with D3's dispersion, relaxed 32 placings of 2 pairs of endings, and has a work of separation of 0.47 J/m² for this one", "Bi₂Te₃ ends, before relaxing and in one cell of its face, in Te, Bi at 1.7 Å", "GaP(111)B is made neutral by a partly filled outer plane, and ends, before relaxing and in 4 cells of its face, in Ga, P₄ at 2.4 Å"], "other_endings": null, "bonding": "shortest distance across 2.66 Å (Ga–Te, the film's atom first); contacts within 1.17 times their covalent radii and 0.7 Å of both atoms' shortest: Ga–Te 2.0 per nm² at 2.66 Å", "structure": {"cell_A": [[0.0, 7.609, 0.0], [-6.59, -3.805, 0.0], [0.0, 0.0, 69.12]], "symbols": "Te Bi Te Bi Te Te Bi Te Bi Te Te Bi Te Bi Te Te Bi Te Bi Te Te Bi Te Bi Te Te Bi Te Bi Te Te Bi Te Bi Te Te Bi Te Bi Te Te Bi Te Bi Te Ga Ga Ga P P P P Ga Ga Ga Ga P P P P Ga Ga Ga Ga P P P P Ga Ga Ga Ga P P P P Ga Ga Ga Ga P P P P Ga Ga Ga Ga P P P P Ga Ga Ga Ga P P P P Ga Ga Ga Ga P P P P Ga", "substrate_atoms": 45, "positions_from_the_learned_potential_A": [[-4.39, 0.0, 7.28], [-2.19, 1.27, 8.98], [-4.39, 2.54, 11.05], [-4.39, 0.0, 13.08], [-2.2, 1.27, 14.8], [-4.39, 2.54, 17.82], [-2.2, 3.8, 19.53], [-2.2, 1.27, 21.57], [-4.39, 2.54, 23.61], [-2.2, 3.8, 25.33], [-2.2, 1.27, 28.34], [-4.39, 2.54, 30.06], [-4.43, -0.0, 32.13], [-2.35, 1.15, 34.15], [-4.4, 2.54, 35.93], [-6.58, -3.8, 7.28], [-4.39, -2.53, 8.98], [-6.59, -1.26, 11.05], [-6.59, -3.8, 13.08], [-4.39, -2.54, 14.8], [-6.59, -1.27, 17.82], [-4.39, -0.0, 19.53], [-4.39, -2.54, 21.57], [-6.59, -1.27, 23.61], [-4.39, -0.0, 25.33], [-4.39, -2.54, 28.34], [-0.0, 2.54, 30.06], [-6.59, -3.78, 32.13], [-4.24, 5.0, 34.15], [-6.58, -1.28, 35.67], [-2.19, 3.81, 7.28], [-6.58, 1.27, 8.98], [-2.19, -1.26, 11.05], [-2.2, 3.8, 13.08], [-0.0, 5.07, 14.8], [-2.2, -1.27, 17.82], [-0.0, -0.0, 19.53], [-0.0, 5.07, 21.57], [-2.2, -1.27, 23.61], [-0.0, -0.0, 25.33], [-6.59, 1.27, 28.34], [-2.2, -1.27, 30.06], [-2.18, 3.78, 32.13], [-0.03, 5.24, 34.16], [-2.21, -1.27, 36.0], [-6.35, 2.39, 61.84], [-6.35, -1.14, 61.84], [-3.29, 0.62, 61.84], [-4.1, -1.51, 61.74], [-4.1, 2.75, 61.73], [-1.2, 4.43, 61.74], [-0.94, 0.62, 61.66], [-4.22, 2.54, 59.35], [-4.22, -1.29, 59.35], [-0.93, 0.63, 59.25], [-0.94, 4.43, 59.35], [-2.04, 6.32, 58.51], [-2.04, 2.54, 58.5], [-5.33, 0.62, 58.52], [-5.32, 4.43, 58.5], [-2.03, 2.53, 56.17], [-2.03, 6.33, 56.17], [-5.33, 4.43, 56.17], [-5.33, 0.63, 56.17], [-6.42, 2.53, 55.36], [-6.42, -1.28, 55.36], [-3.13, 0.63, 55.36], [-3.13, 4.43, 55.36], [-6.42, -1.28, 53.01], [-6.42, 2.53, 53.01], [-3.13, 4.43, 53.01], [-3.13, 0.63, 53.01], [-4.23, 2.53, 52.21], [-4.23, -1.28, 52.21], [-0.93, 0.63, 52.21], [-0.93, 4.43, 52.21], [-4.23, -1.28, 49.86], [-4.23, 2.53, 49.86], [-0.93, 4.43, 49.86], [-0.93, 0.63, 49.86], [-2.03, 2.53, 49.06], [-2.03, 6.33, 49.06], [-5.33, 4.43, 49.06], [-5.33, 0.63, 49.06], [-2.03, 6.33, 46.7], [-2.03, 2.53, 46.7], [-5.33, 0.63, 46.7], [-5.33, 4.43, 46.7], [-6.42, -1.28, 45.9], [-6.42, 2.53, 45.9], [-3.13, 4.43, 45.9], [-3.13, 0.63, 45.9], [-6.37, 2.53, 43.53], [-6.42, -1.28, 43.55], [-3.15, 0.67, 43.53], [-3.15, 4.39, 43.53], [-4.22, -1.27, 42.82], [-4.23, 2.53, 42.53], [-0.94, 4.44, 42.83], [-0.94, 0.62, 42.83], [-4.23, 2.54, 39.91], [-4.11, -1.27, 40.5], [-0.99, 0.53, 40.5], [-0.99, 4.53, 40.5], [-2.03, 6.33, 39.49], [-1.88, 2.53, 39.59], [-5.4, 0.5, 39.57], [-5.41, -3.04, 39.56], [-6.44, -1.27, 38.29]], "relaxed_positions_A": [[-4.39, 0.0, 7.28], [-2.19, 1.27, 8.98], [-4.39, 2.54, 11.05], [-4.39, 0.0, 13.08], [-2.2, 1.27, 14.8], [-4.39, 2.54, 17.82], [-2.2, 3.8, 19.53], [-2.2, 1.27, 21.57], [-4.39, 2.54, 23.61], [-2.2, 3.8, 25.33], [-2.2, 1.27, 28.34], [-4.39, 2.54, 30.06], [-4.42, -0.0, 32.12], [-2.33, 1.15, 34.15], [-4.39, 2.54, 35.92], [-6.58, -3.8, 7.28], [-4.39, -2.53, 8.98], [-6.59, -1.26, 11.05], [-6.59, -3.8, 13.08], [-4.39, -2.54, 14.8], [-6.59, -1.27, 17.82], [-4.39, 0.0, 19.53], [-4.39, -2.54, 21.57], [-6.59, -1.27, 23.61], [-4.39, 0.0, 25.33], [-4.39, -2.54, 28.34], [0.0, 2.54, 30.06], [-6.58, -3.78, 32.11], [-4.23, 5.02, 34.15], [-6.58, -1.27, 35.65], [-2.19, 3.81, 7.28], [-6.58, 1.27, 8.98], [-2.19, -1.26, 11.05], [-2.2, 3.8, 13.08], [0.0, 5.07, 14.8], [-2.2, -1.27, 17.82], [0.0, 0.0, 19.53], [0.0, 5.07, 21.57], [-2.2, -1.27, 23.61], [0.0, 0.0, 25.33], [-6.59, 1.27, 28.34], [-2.2, -1.27, 30.06], [-2.17, 3.78, 32.11], [-0.04, 5.24, 34.16], [-2.2, -1.27, 36.06], [-6.35, 2.39, 61.82], [-6.35, -1.14, 61.82], [-3.29, 0.63, 61.81], [-4.1, -1.5, 61.71], [-4.1, 2.75, 61.71], [-1.2, 4.43, 61.71], [-0.94, 0.62, 61.64], [-4.22, 2.54, 59.32], [-4.22, -1.28, 59.32], [-0.93, 0.63, 59.23], [-0.94, 4.43, 59.32], [-2.04, 6.33, 58.48], [-2.04, 2.54, 58.48], [-5.33, 0.63, 58.49], [-5.32, 4.43, 58.48], [-2.03, 2.53, 56.14], [-2.03, 6.34, 56.14], [-5.32, 4.43, 56.14], [-5.32, 0.63, 56.14], [-6.42, 2.53, 55.34], [-6.42, -1.27, 55.34], [-3.13, 0.63, 55.34], [-3.13, 4.43, 55.34], [-6.42, -1.27, 52.98], [-6.42, 2.53, 52.98], [-3.13, 4.43, 52.98], [-3.13, 0.63, 52.98], [-4.23, 2.53, 52.18], [-4.23, -1.27, 52.18], [-0.93, 0.63, 52.18], [-0.93, 4.43, 52.18], [-4.23, -1.27, 49.83], [-4.23, 2.53, 49.83], [-0.93, 4.43, 49.83], [-0.93, 0.63, 49.83], [-2.03, 2.53, 49.03], [-2.03, 6.34, 49.03], [-5.33, 4.43, 49.03], [-5.33, 0.63, 49.03], [-2.03, 6.34, 46.67], [-2.03, 2.53, 46.67], [-5.32, 0.63, 46.67], [-5.32, 4.43, 46.67], [-6.42, -1.27, 45.87], [-6.42, 2.53, 45.87], [-3.13, 4.43, 45.87], [-3.13, 0.63, 45.87], [-6.39, 2.53, 43.51], [-6.42, -1.27, 43.53], [-3.15, 0.66, 43.51], [-3.15, 4.4, 43.51], [-4.22, -1.27, 42.78], [-4.23, 2.53, 42.52], [-0.93, 4.44, 42.79], [-0.94, 0.62, 42.79], [-4.23, 2.53, 40.0], [-4.12, -1.27, 40.46], [-0.98, 0.54, 40.47], [-0.98, 4.52, 40.47], [-2.02, 6.34, 39.45], [-1.9, 2.53, 39.55], [-5.39, 0.51, 39.53], [-5.39, -3.06, 39.53], [-6.44, -1.27, 38.3]], "largest_force_eV_per_A": 0.018}, "notes_on_the_results": {"known_limit": "No atom of GaP moved so far in the joined cell, so that slab may have rearranged differently there, or not at all. Our DFT code often warns that a k-mesh, which is shifted off Γ, lacks the crystal's symmetry. For 107 bulk crystals with that warning, the HSE06 gaps were within 0.1 eV of VASP's. Its effect on the slabs is untested.", "warnings": ["Spin–orbit coupling may close or invert Bi₂Te₃'s gap, so its edges may be out by a few tenths of an eV.", "The slab of GaP carries a field. The values are less sure for that.", "Alone, the slab of GaP has states deep in its gap, as a face that isn't fully reconstructed does. Its bare levels, the dipole and the work may therefore be far from a real surface's, and so may the line-up where the crystals hardly bond.", "The joined cell has rearranged, moving an atom of Ga in GaP by 2.5 Å, and another search could end elsewhere.", "Alone, the slab of GaP has rearranged, moving an atom of Ga by 3.8 Å, much as in the joined cell. Its bare levels are that slab's, and the work is measured against it.", "The comparison with measurements had no search of the whole zone, and took every spin–orbit shift from r²SCAN, so it doesn't test how the edges of Bi₂Te₃ are found here."], "why_null": "Values of valence_offset_eV, conduction_offset_eV, interface_dipole_eV, alignment and other_endings that aren't known to be sound are left out."}, "run_times": ["structure search with the learned potential PET-MAD and D3 (109 atoms): 176 s on 16 vCPUs (Intel Xeon).", "r²SCAN+rVV10 potentials and edges of a bulk crystal in our DFT code, 2 runs (2 to 5 atoms): 3 to 7 s each on 16 vCPUs (AMD EPYC).", "HSE06 band edges of a bulk crystal in our DFT code, 2 runs (2 to 5 atoms): 8 to 10 s each on 16 vCPUs (AMD EPYC, Intel Xeon).", "r²SCAN+rVV10 relaxation of a slab in our DFT code, 5 runs (45 to 109 atoms): 68 to 722 s each on 16 vCPUs (AMD EPYC, Intel Xeon).", "r²SCAN+rVV10 single point of a slab in our DFT code, 5 runs (45 to 109 atoms): 46 to 468 s each on 16 vCPUs (AMD EPYC, Intel Xeon).", "HSE06 band edges of Bi₂Te₃, at listed points and over the zone, in our DFT code (5 atoms): 14 s on 16 vCPUs (AMD EPYC).", "HSE06 band edges of Bi₂Te₃ over the zone, without and with spin–orbit coupling, each started from r²SCAN, in our DFT code (5 atoms): 174 s on 16 vCPUs (Intel Xeon).", "HSE06 band edges of GaP, at listed points and over the zone, in our DFT code (2 atoms): 10 s on 16 vCPUs (AMD EPYC)."]}